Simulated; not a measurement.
{"reaction": "MoO2(acac)2 + Al(CH3)2Cl → MoO2(acac)Cl + Al(acac)(CH3)2", "what": "Exchange of ligands in the gas: acac on Mo changes places with Cl on the Al of Al(CH3)2Cl.", "abbreviations": {"acac": "acetylacetonate, C5H7O2"}, "about": "One reaction of two uncharged molecules in the gas. The first is a precursor for atomic layer or chemical vapour deposition, a fragment of one or the product of its earlier exchanges, and the other a co-reactant, etchant, by-product or radical that it may meet. Such reactions run where doses overlap, and are only analogues of those on a surface. The reaction was listed by rule, so the same pair may react faster in another way, and its molecules may never have been made. Each is taken as a monomer, though some, such as BH3 and many of Al's, dimerise. Formulas show which atoms are joined, and no multiple bonds.", "method": {"program": "PySCF 2.15.1, in Gaussian basis sets with density fitting. Elements beyond Kr have scalar-relativistic core potentials, and lighter ones no relativity.", "search": "The learned potential OrbMol-v2 searched each molecule's shapes, conformers and spins. It sought the path from random guesses with the bonds half made, and by drawing the free molecules together, and followed each saddle down on both sides. Isomers of one complex are taken to interconvert freely.", "structures": "The lowest few forms of each molecule and the lowest path's saddles were relaxed in ωB97X-D3(BJ), in def2-TZVP with def2-SVP on C and H. So were that path's intermediates, and the reactants' complex and the deepest one where the potential binds them by over 34 kJ/mol, in one whole spin. That functional also gave the harmonic vibrations (by finite differences), the dipoles, the Mayer bond orders and the Hirshfeld charges, whose free atoms are spherical, spin-restricted Hartree–Fock ones. A structure that is marked as repeated is ωB97X-V's instead, as are its vibrations.", "energies": "Single points on those structures in def2-TZVPD, with no counterpoise correction. ωB97M-V is the main method, and each molecule has the spin that is lowest in it. Open shells are unrestricted, and so is a singlet saddle, pair's complex or molecule with a partly filled d shell, where ωB97X-D3(BJ) finds that lower. Those states were tested for stability only in that functional, from which the others start. The d⁰ molecules of Cr, Ru and Os were tested too, unless a doubt says otherwise, but are taken as open shells only where all four functionals prefer that by 8 kJ/mol or more, since exact exchange favours it. Other singlet molecules are restricted and untested. r²SCAN has no exact exchange, and usually puts barriers too low. Spin–orbit coupling is left out, but for the levels of free O, OH and halogen atoms, which are from separate first-order PBE0 runs in our DFT code.", "thermal_terms": "Ideal gases at 1 bar, of rigid rotors with unscaled harmonic vibrations, each in one conformer. The entropy of modes under about 100 cm⁻¹ is damped by Grimme's formula. All the methods share these terms.", "rates": "Transition-state theory from the free reactants over each saddle, with Eckart's tunnelling. That is in series with their meeting, as hard spheres 5 Å across, and with the products' parting, by detailed balance with such a meeting (or for a single product, with its falling apart at kT/h). They're forward rates, in the limit of high pressure, with any complex in a steady state. An error of 10 kJ/mol changes one eightfold at 300 °C. The shared entropies' error can be tenfold too, and isn't in the spread."}, "known_errors": ["Against measurements on small molecules, ωB97M-V missed three of our five marks. Its reaction enthalpies are off by 7 kJ/mol on average (8%) in 27 cases with no transition metal, which passed, and by 20 (24%) in 14 with one, which missed. Its 16 rates of abstraction are off threefold on average, which passed. Its 12 other rates are off twentyfold, and their changes between like cases by 106%, which missed. The worst are its only two of transition metals: Ti(NMe2)4 with NH3 is ten million times too slow, for no known reason, and Fe(CO)4 with H2, which changes spin, 20,000 times too fast. Its 20 activation energies are off by 7 kJ/mol (42%), which missed. In that order CCSD(T), which lacks that Ti case, is off by 6%, 16%, elevenfold, eightfold and 21%. Four more cases have no calculated rate. Nearly all the rates are of silanes and germanes, and none is of Mo, W, Ru, Rh or Ir, nor of an exchange between centres, a silylation, an addition to an oxo or a transfer of O.", "In 47 random cases with a rate, most of them small, a separate search from other random starts gave one over ten times higher in 1 (2%), by 300,000 times, and over ten times lower in 2.", "DFT refines only the potential's lowest saddle for a stage, unless that fails. "], "molecules": {"MoO2(acac)2": {"spin": "singlet", "reacting_bonds": ["Mo–O 2.00 Å, order 0.58; summed over that group's 2 donor atoms, 0.95"], "charges_e": ["Mo +0.93"], "dipole_D": 7.13, "symmetry_number": 2}, "Al(CH3)2Cl": {"spin": "singlet", "reacting_bonds": ["Al–Cl 2.11 Å, order 1.14"], "charges_e": ["Al +0.58"], "dipole_D": 2.18, "symmetry_number": 2}, "MoO2(acac)Cl": {"spin": "singlet", "reacting_bonds": ["Mo–Cl 2.30 Å, order 0.99"], "charges_e": ["Mo +0.92"], "dipole_D": 7.76, "symmetry_number": 1}, "Al(acac)(CH3)2": {"spin": "singlet", "reacting_bonds": ["Al–O 1.85 Å, order 0.67; summed over that group's 2 donor atoms, 1.34"], "charges_e": ["Al +0.50"], "dipole_D": 4.59, "symmetry_number": 2}}, "reaction_enthalpy_at_298_K_kJ_mol": {"ωB97M-V": -76.7, "PW6B95-D3(BJ)": -82.8, "PBE0-D3(BJ)": -83.7, "r²SCAN-D4": -80.9, "range": "7.0 kJ/mol, 9% of their mean size", "signs": "agree"}, "of_which_zero_point_kJ_mol": 1.3, "reaction_entropy_at_298_K_J_mol_K": 5.3, "ωB97M-V_reaction_free_energy_at_1_bar_kJ_mol": {"100 °C": -78.9, "200 °C": -79.8, "300 °C": -80.8, "400 °C": -81.8}, "paths": [{"whole_spin": "singlet", "tries": 116, "path": "The lowest found. A lower one may exist.", "stages": [{"imaginary_mode_cm-1": "55i", "enthalpy_over_the_free_reactants_at_298_K_kJ_mol": {"ωB97M-V": -68.0, "PW6B95-D3(BJ)": -75.4, "PBE0-D3(BJ)": -69.2, "r²SCAN-D4": -68.5, "range": "7.4 kJ/mol, 11% of their mean size", "signs": "agree"}, "of_which_zero_point_kJ_mol": 6.5, "entropy_at_298_K_J_mol_K": -199.3, "parting": ["Mo–O 2.64 Å, order 0.16", "Al–Cl 2.98 Å, order 0.10"], "forming": ["Mo–Cl 2.35 Å, order 0.91", "Al–O 1.87 Å, order 0.64; summed over that group's 2 donor atoms, 1.18"], "charge_on_the_first_reactants_atoms_e": 0.21, "structure_Å": "Mo 0.00 0.00 0.00; C 2.43 2.92 -2.48; H 2.10 3.93 -2.79; H 2.40 2.23 -3.32; H 3.46 3.01 -2.11; C 1.55 2.41 -1.36; O 1.02 1.29 -1.50; C 1.35 3.22 -0.19; H 1.86 4.18 -0.13; C 0.45 2.88 0.78; C 0.14 3.79 1.94; H 0.72 4.72 1.90; H 0.36 3.26 2.88; H -0.93 4.02 1.93; O -0.25 1.77 0.80; C 0.37 -3.34 1.24; H 0.64 -4.26 1.77; H -0.70 -3.12 1.37; H 0.92 -2.49 1.66; C 0.68 -3.44 -0.23; O 0.37 -2.42 -0.97; C 1.28 -4.60 -0.71; H 1.49 -5.40 0.00; C 1.71 -4.77 -2.04; C 2.48 -6.00 -2.44; H 1.95 -6.50 -3.26; H 3.46 -5.68 -2.84; H 2.63 -6.69 -1.61; O 1.50 -3.92 -2.96; O -1.00 -0.71 1.12; O 1.55 -0.45 0.43; Al 0.35 -2.44 -2.87; C -1.33 -3.17 -3.55; H -1.15 -3.88 -4.37; H -1.88 -3.71 -2.77; H -2.01 -2.39 -3.94; C 1.45 -1.03 -3.66; H 0.88 -0.13 -3.95; H 1.94 -1.43 -4.56; H 2.25 -0.70 -2.97; Cl -1.39 -0.23 -1.87"}]}], "rates": {"°C": [100, 200, 300, 400], "log10_rate_constant_cm3_per_molecule_and_s": {"ωB97M-V": [-9.6, -9.7, -10.5, -11.2], "PW6B95-D3(BJ)": [-9.6, -9.6, -9.9, -10.7], "PBE0-D3(BJ)": [-9.6, -9.7, -10.4, -11.1], "r²SCAN-D4": [-9.6, -9.7, -10.4, -11.2], "range": [0.0, 0.1, 0.6, 0.5]}, "ωB97M-V_log10_chance_per_collision": [0.0, -0.2, -1.0, -1.8], "ωB97M-V_limited_at_300_°C_by": "a saddle", "ωB97M-V_tunnelling_factor_at_the_highest_saddle": [1.0, 1.0, 1.0, 1.0]}, "doubts": ["Some of these results are doubtful; see the notes after them."], "notes_on_the_results": {"doubts": ["Its highest saddle lies below the free reactants in electronic energy, where transition-state theory overstates the rate. No barrier was sought on the way into the complex before it."]}, "run_times": ["search over shapes, conformers and spins, with the learned potential OrbMol-v2 (31 atoms): 189 s on 16 vCPUs (AMD EPYC).", "ωB97X-D3(BJ) relaxations and vibrations, and single points in four functionals, in PySCF (31 atoms): 3,719 s on 32 vCPUs (AMD EPYC).", "search over shapes, conformers and spins, with the learned potential OrbMol-v2, 3 runs (10 to 23 atoms): 28 to 75 s each on 4 vCPUs (AMD EPYC).", "ωB97X-D3(BJ) relaxations and vibrations, and single points in four functionals, in PySCF (10 atoms): 141 s on 4 vCPUs (AMD EPYC).", "ωB97X-D3(BJ) relaxations and vibrations, and single points in four functionals, in PySCF (18 atoms): 1,301 s on 16 vCPUs (AMD EPYC).", "ωB97X-D3(BJ) relaxations and vibrations, and single points in four functionals, in PySCF (23 atoms): 1,598 s on 8 vCPUs (AMD EPYC).", "search for a reaction's path, with the learned potential OrbMol-v2 (41 atoms): 3,108 s on 16 vCPUs (Intel Xeon).", "ωB97X-D3(BJ) saddle search and vibrations, and single points in four functionals, in PySCF (41 atoms): 17,710 s on 32 vCPUs (AMD EPYC).", "ωB97X-D3(BJ) relaxation of a complex, its vibrations, and single points in four functionals, in PySCF (41 atoms): 21,309 s on 32 vCPUs (AMD EPYC).", "ωB97X-V relaxation of a complex, its vibrations, and single points in four functionals, in PySCF (41 atoms): 32,595 s on 32 vCPUs (AMD EPYC)."]}